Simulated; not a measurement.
{"formula": "La2Rh3Au4", "space_group": "Fmmm", "property": "orbital make-up of the electronic states", "method": {"name": "r²SCAN, with Löwdin's projections of the states", "program": "our DFT code", "known_error": "In our tests on 61 crystals, our DFT code and VASP agreed within 0.05 eV on a centre and 1 point on a share nine times in ten, but another choice of orbitals often changes a share by 10 to 60% of itself, and typically moves a centre by 0.1 eV, or by 0.3 for an early metal's d and 0.7 for a metal's p."}, "notes": ["Our DFT code projects the states on free atoms' orbitals, made orthogonal by Löwdin's method, and our own script averages over energy, so counts and shares are approximate.", "A shell's centre is the mean energy of the middle 80% of its filled states, over all its element's atoms, and its marks are the means around their 10% and 90% points. Its count includes its share of the bonds, so a formally empty shell has one too.", "Energies are from the Fermi level, and states are counted down to −12 eV, or −17 for La 5d. A shell may have gaps between its marks, so its centre is a mean and needn't be a level. Weight in a distant band can pull a mark far out, and the centre too.", "Densities of states are of both spins, and are converged to about 5%, except beside narrow peaks and in dips. Those at the Fermi level are averaged over about 0.1 eV, so beside a steep edge they take in its tail.", "The rest of the states lies in shells that aren't named, such as most elements' outer s, or in no orbital, as between the atoms. Most metals' empty p shells aren't projected on, so their neighbours' counts and shares take in part of that weight.", "The d shell of La is wide enough to take in part of the neighbours' states, so its weight in the filled states and at the Fermi level can be too high.", "The f shell of La is empty in the free atom, so its count is mixed in from other states, and its weight in the filled states and at the Fermi level depends much on the projection.", "These states are calculated without spin–orbit coupling, which would split Au 5d.", "The remaining notes are on the crystal's structure and ground state.", "The magnetic orders were compared without spin–orbit coupling, which is strong on Rh, and can change which is lowest.", "r²SCAN can give a metal moments that are too large, or that the real one lacks, and can choose the wrong order."], "caution": "The crystal's structure or ground state is in some doubt; see the notes after the results.", "structure": {"cell": {"a": 5.435, "b": 9.311, "c": 13.928}, "sites": [["La", "8i", 0, 0, 0.3745], ["Rh", "4a", 0, 0, 0], ["Rh", "8e", 0.25, 0.25, 0], ["Au", "16m", 0, 0.1625, 0.1686]], "relaxed_in": "r²SCAN", "starting_structure": "a guess, made by putting other elements into another crystal's structure, and relaxing or resizing it with learned potentials"}, "values": {"filled_shells": {"La 5d": {"electrons_per_atom": 2.2, "centre_eV": -3.05, "lower_mark_eV": -5.9, "upper_mark_eV": -0.7}, "La 4f": {"electrons_per_atom": 0.2, "centre_eV": -2.32, "lower_mark_eV": -5.2, "upper_mark_eV": -0.4}, "Rh 4d": {"electrons_per_atom": 8.3, "centre_eV": -2.32, "lower_mark_eV": -4.8, "upper_mark_eV": -0.8}, "Au 5d": {"electrons_per_atom": 9.6, "centre_eV": -4.63, "lower_mark_eV": -5.8, "upper_mark_eV": -2.9}}, "states_at_the_fermi_level_per_eV_per_atom": 0.58, "mean_states_per_eV_per_atom_in_ranges_from_the_fermi_level": {"−1.5 to 0 eV": 0.84, "−0.3 to 0 eV": 0.4, "0 to 0.3 eV": 0.79, "0 to 1.5 eV": 0.51}, "shares_at_the_fermi_level_percent": {"Rh 4d": 60, "La 5d": 15, "Au 5d": 6, "La 4f": 2, "the rest": 16}, "states_at_the_fermi_level_per_eV_per_atom_of_its_element": {"La 5d": 0.39, "La 4f": 0.054, "Rh 4d": 1.04, "Au 5d": 0.084}}, "ground_state": {"method": "r²SCAN", "program": "our DFT code", "energy_above_hull_meV_per_atom": 0, "magnetic_order": "ferromagnetic", "kind_of_order_is_decided_in_this_method": false}, "notes_on_the_results": {"notes": ["Within 1.5 eV of the Fermi level the density of states, per eV and atom and averaged over about 0.1 eV, is highest (1.29) at −0.95 eV. Within 1.5 eV of the Fermi level it is lowest (0.37) at +0.45 eV.", "The remaining notes are on the crystal's structure and ground state.", "The magnetic order is undecided, since the lowest states are too close to rank with confidence."]}, "run_times": {"this_property": ["Our DFT code, r²SCAN single point with density of states (9 atoms, 8×8×8 k-mesh, 15×15×15 k-mesh for the density of states, spin-polarised): 90 s on 16 vCPUs (AMD EPYC)."]}}